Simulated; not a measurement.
{"formula": "Y5MgZn6", "space_group": "Immm", "property": "plasma frequency and Fermi velocity", "method": {"name": "r²SCAN", "program": "The DFT code and BoltzTraP2 26.3.1", "known_error": "In our tests on 28 metals, its plasma frequencies missed the measured ones by 13% in the median and were mostly too high, most of all in the magnets Fe and FeSn, at 1.7 and 2.6 times the measured."}, "notes": ["BoltzTraP2 interpolated the bands from 980 irreducible k-points. The sums over the Fermi surface are at 300 K, without spin–orbit coupling. The plasma frequency is Drude's, unscreened. All electrons are taken to have one mean free path λ, which isn't calculated. Correlations that make electrons heavier are left out."], "structure": {"cell": {"a": 4.916, "b": 7.09, "c": 15.003}, "sites": [["Y", "2a", 0, 0, 0], ["Y", "4i", 0, 0, 0.3373], ["Y", "4j", 0.5, 0, 0.1701], ["Mg", "2d", 0.5, 0, 0.5], ["Zn", "4h", 0, 0.2392, 0.5], ["Zn", "8l", 0, 0.2592, 0.1603]], "relaxed_in": "r²SCAN", "starting_structure": "a guess, made by putting other elements into a known structure and scaling its cell"}, "values": {"plasma_frequency_eV": 3.16, "rms_fermi_velocity_1e5_m_per_s": 3.84, "resistivity_times_mean_free_path_1e-16_ohm_m2": 20.1, "lowest_plasma_frequency_eV": 3.01, "highest_plasma_frequency_eV": 3.43, "resistivity_times_mean_free_path_along_best_axis_1e-16_ohm_m2": 17.4, "resistivity_times_mean_free_path_along_worst_axis_1e-16_ohm_m2": 22.6}, "ground_state": {"method": "r²SCAN", "program": "dft", "energy_above_hull_meV_per_atom": 33, "magnetic_order": "none"}, "notes_on_the_results": {"notes": ["The plasma frequency is 3.43 eV along c, 3.02 along a and 3.01 along b, with a root mean square of 3.16. On their own k-mesh, these sums have 0.57 states per eV and atom at the Fermi level.", "The resistivity times λ is 17.4 × 10⁻¹⁶ Ω m² along c, 21.3 along a and 22.6 along b, with a harmonic mean of 20.1."]}, "run_times": {"this_property": ["r²SCAN single point with band energies, 7 runs (12 atoms, 200 k-points): from 7 s (bands at 65 k-points) to 31 s (bands at 980 k-points) on 16 vCPUs (AMD EPYC), summing to 2.3 min.", "BoltzTraP2, band interpolation and Boltzmann transport, 4 runs (12 atoms): from 3 s (7 bands, 65 irreducible k-points) to 6 s (7 bands, 980 irreducible k-points) on 4 vCPUs (AMD EPYC), summing to 16 s.", "Together these used 38 vCPU-minutes."]}}